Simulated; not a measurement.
{"material": "Fm-3m YB₁₂(110) on F-43m SiC(110)", "family": "metals on semiconductors and insulators", "design": {"substrate": "SiC", "film": "YB12", "fit": 1}, "method": "One abrupt interface between two stoichiometric slabs in vacuum, at 0 K, with the film strained to the substrate. Indices are on the axes of each space group's standard setting. Each crystal was relaxed beforehand in r²SCAN+rVV10 in VASP. The learned potential PET-MAD ranked its faces and endings, and with D3 chose the arrangement, and but for magnetic metals and some other magnets set the film's thinning and inner displacements and each slab's far face, which DFT holds as they are. r²SCAN+rVV10 in our DFT code (PAW, 480 eV, dipole correction) relaxed up to 6 Å on each side of the interface, and the same atoms of each slab alone, for up to three pairs of endings. The values are those of the pair with the highest work of separation less the cost of its two cuts, which is the potential's less what the bare slabs gain in DFT. Band edges are those of the unstrained bulk crystals in HSE06, plus any spin–orbit shift from r²SCAN in VASP, lined up by the atoms' potentials in each slab's middle, and followed to the interface along any field there.", "check_against_measurements": {"summary": "The barriers were compared with published measurements on 249 pairs, whatever face was measured and with a pair's two barriers related by its measured gap, and were 0.45 eV off for electrons and 0.53 for holes (root mean square), with the largest misses on wide gaps. Their differences between two substrates under one metal beat predicting none, though for electrons only narrowly without the gaps of over 5 eV, but those between two metals on one substrate didn't: they were 0.44 eV off against 0.38, though 70% of those measured at 0.2 eV or more had the right sign. The works were compared with those of 62 pairs, mostly from liquid drops on ceramics or glass and then raised by 28% (the median by which the solid metals' calculated surface energies exceed their liquids' measured surface tensions), and were 0.76 J/m² too high on average, most of all on nitrides, SiC and diamond, and their differences were worse than predicting none (1.04 against 0.54 J/m²). The dipole is unchecked. Where two metals' barriers were calculated to differ by 0.65 eV or more, the measured difference was typically a third of that, so a ranking of metals is the calculation's, and may not hold in real contacts. The 25 electron barriers that were calculated at 0.6 eV or less, with 1.5 eV or more for holes, were 0.5 eV too low on average. About a fifth of the library was added after this comparison: most of its magnets, ordered alloys and semimetals, every crystal of over 24 atoms, and those with Pr, Nd or a noble gas. Eleven electron barriers with those metals, seven of them Cr's, were then 0.77 eV off, or 0.43 without Cr on BN, which was 2.2 eV too low. Three more were stopped unfinished.", "properties": {"electron barrier": {"bar": "missed, with an error in a change of substrate of 0.63 eV, against a bar of 0.40 and 1.31 for predicting no change", "least_change_taken_as_resolved": "0.65 eV"}, "hole barrier": {"bar": "missed, with an error in a change of substrate of 0.80 eV, against a bar of 0.40 and 1.71 for predicting no change", "least_change_taken_as_resolved": "0.8 eV"}}, "failed": {"a barrier's change between two metals on one substrate": "an error of 0.44 eV, against a bar of 0.40 and 0.38 for predicting no change", "work of separation": "an error in a change of 1.04 J/m², against a bar of 0.45 and 0.54 for predicting no change"}}, "known_limit": "Against measurements of liquid metals on crystals with a gap, this method's works of separation did worse than predicting no change. They are those of ideal, clean faces, and can be many times the measured ones, above all on diamond, SiC and nitrides. Our DFT code often warns that a k-mesh, which is shifted off Γ, lacks the crystal's symmetry. For 107 bulk crystals with that warning, the HSE06 gaps were within 0.1 eV of VASP's. Its effect on the slabs is untested.", "warnings": ["Nothing tests how far the two crystals would react in time, or whether this interface could be grown. Other faces, endings or oxygen contents can give very different values."], "caution": "Some of these results are doubtful; see the notes after them.", "substrate": {"formula": "SiC", "space_group": "F-43m", "lattice_lengths_A": [4.35, 4.35, 4.35], "face": "(110)", "cells_in_the_ending": 1, "outer_planes_before_relaxing": "SiC, SiC at 1.5 Å", "on_the_relaxed_bare_face": "each element's outermost atom lies at a depth of 0.0 Å for C and 0.2 Å for Si", "hse06_gap_eV": 2.22, "r2scan_rvv10_gap_without_spin_orbit_coupling_eV": 1.68, "spin_orbit_coupling_included": false, "bare_ionisation_energy_eV": 6.72, "bare_electron_affinity_eV": 4.49}, "film": {"formula": "YB12", "space_group": "Fm-3m", "lattice_lengths_A": [7.488, 7.488, 7.488], "face": "(110)", "cells_in_the_ending": 1, "outer_planes_before_relaxing": "B₅, B₅ at 0.9 Å, YB₂ at 1.8 Å, B₅ at 2.7 Å", "on_the_relaxed_bare_face": "each element's outermost atom lies at a depth of 0.0 Å for B and 1.6 Å for Y", "note": "The lattice lengths are the unstrained crystal's, and the bare levels the strained film's.", "bare_work_function_eV": 5.34}, "fit": "1 cell of YB₁₂(110) on 3 of SiC(110), with [1-10] along [1-1-2], in 40.1 Å² and 124 atoms; the film is strained by +0.6% and +0.6% in the plane and −0.1% along its normal", "values": {"electron_barrier_eV": 0.24, "hole_barrier_eV": 1.98, "work_of_separation_J_per_m2": 4.15, "shortest_distance_across_A": 1.62, "interface_dipole_eV": 0.6}, "standard_errors": {}, "definitions": {"electron_barrier_eV": "The substrate's conduction edge less the Fermi level.", "hole_barrier_eV": "The Fermi level less the substrate's valence edge.", "work_of_separation_J_per_m2": "The energy to part the interface into two relaxed slabs, with the film still strained.", "shortest_distance_across_A": "The shortest distance between an atom of the substrate and one of the film.", "interface_dipole_eV": "How far joining raises the film's levels against the substrate's, from where a common vacuum level puts them."}, "search": ["the learned potential PET-MAD, with D3's dispersion, relaxed 32 placings of 3 pairs of endings, and has a work of separation of 4.42 J/m² for this one", "SiC ends, before relaxing and in one cell of its face, in SiC, SiC at 1.5 Å", "YB₁₂ ends, before relaxing and in one cell of its face, in B₅, B₅ at 0.9 Å, YB₂ at 1.8 Å, B₅ at 2.7 Å"], "other_endings": ["in the same DFT with YB₁₂ ending in B₂, B₃ at 0.9 Å, YB₂ at 1.8 Å, B₅ at 2.6 Å (the cut goes through a plane of B₅, and leaves it partly filled, with B₂), which ranks 0.90 J/m² behind: electron barrier 0.48 eV, hole barrier 1.74 eV, dipole +0.16 eV and work of separation 3.23 J/m², with a bare work function of 5.13 eV for YB₁₂ and B–C nearest across (its joined cell's furthest atom, of B, moved 1.33 Å; less sure, for states deep in a bare slab's gap, a rearranged joined cell, a rearranged bare slab and the start of a reaction or of mixing)", "in the same DFT with YB₁₂ ending in YB₂, B₅ at 0.9 Å, B₅ at 1.8 Å, YB₂ at 2.6 Å, which ranks 0.93 J/m² behind: electron barrier 0.80 eV, hole barrier 1.43 eV, dipole −1.67 eV and work of separation 3.26 J/m², with a bare work function of 3.62 eV for YB₁₂ and B–C nearest across (its joined cell's furthest atom, of B, moved 1.04 Å; less sure, for states deep in a bare slab's gap)"], "bonding": "shortest distance across 1.62 Å (B–C, the film's atom first); contacts within 1.17 times their covalent radii and 0.7 Å of both atoms' shortest: B–C 10.0 per nm² at 1.62–1.78 Å, B–Si 5.0 per nm² at 1.96 Å", "structure": {"cell_A": [[3.076, 4.35, 0.0], [-6.152, 4.35, 0.0], [0.0, 0.0, 40.96]], "symbols": "Si C Si C Si C Si C Si C Si C Si C Si C Si C Si C Si C Si C Si C Si C Si C Si C Si C Si C Si C Si C Si C Si C Si C Si C Si C Si C Si C Si C Si C Si C Si C Si C Si C Si C Si C Si C Y B B B B B B B B B B B B Y B B B B B B B B B B B B Y B B B B B B B B B B B B Y B B B B B B B B B B B B", "substrate_atoms": 72, "positions_from_the_learned_potential_A": [[-1.54, 6.3, 6.8], [-3.08, 5.48, 6.57], [-3.08, 4.35, 8.03], [-4.62, 3.29, 8.07], [-1.54, 6.52, 9.64], [-3.08, 5.43, 9.62], [-3.08, 4.35, 11.16], [-4.62, 3.27, 11.16], [-1.54, 6.53, 12.7], [-3.08, 5.44, 12.7], [-3.08, 4.35, 14.23], [-1.54, 7.61, 14.23], [-1.54, 6.53, 15.77], [-3.08, 5.44, 15.77], [-3.08, 4.35, 17.31], [-1.54, 7.61, 17.31], [-1.54, 6.53, 18.85], [-3.08, 5.44, 18.85], [-3.07, 4.35, 20.37], [-4.61, 3.26, 20.4], [-1.53, 6.54, 21.96], [-3.06, 5.46, 21.92], [-3.1, 4.28, 23.31], [-4.64, 3.33, 23.47], [-4.62, 6.3, 6.8], [-0.0, 1.13, 6.57], [-0.0, 0.0, 8.03], [1.54, 3.29, 8.07], [-4.62, 6.52, 9.64], [-0.0, 1.08, 9.62], [-0.0, 0.0, 11.16], [1.54, 3.27, 11.16], [-4.61, 6.53, 12.7], [0.0, 1.09, 12.7], [-6.15, 4.35, 14.23], [1.54, 3.26, 14.23], [1.54, 2.18, 15.77], [0.0, 1.09, 15.77], [-6.15, 4.35, 17.31], [1.54, 3.26, 17.31], [1.53, 2.18, 18.83], [0.0, 1.09, 18.83], [3.07, 4.35, 20.36], [1.54, 3.26, 20.37], [1.53, 2.17, 21.89], [-0.01, 1.1, 21.86], [-0.03, 0.05, 23.41], [1.54, 3.21, 23.41], [-1.54, 1.95, 6.8], [-0.0, 5.48, 6.57], [-0.0, 4.35, 8.03], [-1.54, 3.29, 8.07], [-1.54, 2.17, 9.64], [-0.0, 5.43, 9.62], [-0.0, 4.35, 11.16], [-1.54, 3.27, 11.16], [-1.54, 2.18, 12.7], [0.0, 5.44, 12.7], [0.0, 4.35, 14.23], [-1.54, 3.26, 14.23], [-1.54, 2.18, 15.77], [0.0, 5.44, 15.77], [0.0, 4.35, 17.31], [-1.54, 3.26, 17.31], [-1.54, 2.17, 18.84], [-0.0, 5.44, 18.85], [0.0, 4.35, 20.38], [-1.54, 3.26, 20.39], [-1.53, 2.16, 21.92], [-0.01, 5.44, 21.94], [0.08, 4.27, 23.37], [-1.62, 3.2, 23.51], [-3.44, 4.62, 34.39], [0.66, 3.89, 34.19], [-1.38, 1.01, 34.26], [-1.78, 6.97, 33.65], [-1.89, 2.53, 33.71], [1.3, 2.38, 33.74], [0.23, 1.03, 33.72], [-0.97, 3.99, 33.74], [-3.37, 2.48, 32.82], [-3.33, 6.74, 32.89], [-5.48, 3.97, 32.82], [-1.48, 5.43, 32.89], [-0.25, 2.6, 32.85], [1.23, 4.7, 31.82], [-3.92, 3.94, 31.87], [-2.92, 5.36, 31.86], [-0.29, 2.54, 31.1], [-3.42, 6.87, 31.06], [-3.34, 2.48, 31.03], [-1.32, 5.39, 31.06], [-5.49, 4.0, 31.03], [1.25, 2.51, 30.2], [-1.85, 2.51, 30.2], [-0.83, 3.99, 30.2], [0.2, 1.06, 30.2], [-1.85, 6.87, 30.18], [-3.39, 4.68, 29.3], [0.74, 4.01, 29.29], [-1.33, 1.08, 29.24], [-1.88, 6.82, 28.46], [-1.88, 2.6, 28.43], [1.26, 2.57, 28.39], [0.29, 1.07, 28.45], [-0.8, 4.01, 28.38], [-3.39, 2.56, 27.61], [-3.41, 6.93, 27.48], [-5.38, 3.96, 27.66], [-1.29, 5.42, 27.48], [-0.31, 2.51, 27.55], [1.22, 4.71, 26.71], [-3.93, 3.93, 26.54], [-2.94, 5.36, 26.74], [-0.24, 2.63, 25.84], [-3.26, 6.63, 25.65], [-3.3, 2.37, 25.88], [-1.63, 5.51, 25.64], [-5.63, 3.99, 25.97], [1.39, 2.33, 24.78], [-1.73, 2.38, 24.95], [-1.01, 4.03, 24.97], [0.03, 1.14, 25.05], [-1.63, 7.2, 25.01]], "relaxed_positions_A": [[-1.54, 6.3, 6.8], [-3.08, 5.48, 6.57], [-3.08, 4.35, 8.03], [-4.62, 3.29, 8.07], [-1.54, 6.52, 9.64], [-3.08, 5.43, 9.62], [-3.08, 4.35, 11.16], [-4.62, 3.27, 11.16], [-1.54, 6.53, 12.7], [-3.08, 5.44, 12.7], [-3.08, 4.35, 14.23], [-1.54, 7.61, 14.23], [-1.54, 6.53, 15.77], [-3.08, 5.44, 15.77], [-3.08, 4.35, 17.31], [-1.54, 7.61, 17.31], [-1.54, 6.53, 18.86], [-3.08, 5.44, 18.85], [-3.08, 4.34, 20.38], [-4.62, 3.26, 20.41], [-1.54, 6.54, 21.98], [-3.07, 5.46, 21.93], [-3.12, 4.29, 23.34], [-4.65, 3.31, 23.49], [-4.62, 6.3, 6.8], [-0.0, 1.13, 6.57], [-0.0, 0.0, 8.03], [1.54, 3.29, 8.07], [-4.62, 6.52, 9.64], [-0.0, 1.08, 9.62], [-0.0, 0.0, 11.16], [1.54, 3.27, 11.16], [-4.61, 6.53, 12.7], [0.0, 1.09, 12.7], [-6.15, 4.35, 14.23], [1.54, 3.26, 14.23], [1.54, 2.18, 15.77], [0.0, 1.09, 15.77], [-6.15, 4.35, 17.31], [1.54, 3.26, 17.31], [1.53, 2.18, 18.84], [-0.0, 1.09, 18.84], [3.07, 4.35, 20.37], [1.53, 3.26, 20.38], [1.52, 2.17, 21.92], [-0.02, 1.09, 21.88], [-0.04, 0.04, 23.43], [1.54, 3.2, 23.44], [-1.54, 1.95, 6.8], [-0.0, 5.48, 6.57], [-0.0, 4.35, 8.03], [-1.54, 3.29, 8.07], [-1.54, 2.17, 9.64], [-0.0, 5.43, 9.62], [-0.0, 4.35, 11.16], [-1.54, 3.27, 11.16], [-1.54, 2.18, 12.7], [0.0, 5.44, 12.7], [0.0, 4.35, 14.23], [-1.54, 3.26, 14.23], [-1.54, 2.18, 15.77], [0.0, 5.44, 15.77], [0.0, 4.35, 17.31], [-1.54, 3.26, 17.31], [-1.54, 2.17, 18.85], [-0.0, 5.44, 18.85], [-0.0, 4.35, 20.39], [-1.54, 3.26, 20.4], [-1.53, 2.16, 21.94], [-0.01, 5.44, 21.95], [0.08, 4.27, 23.4], [-1.63, 3.21, 23.52], [-3.4, 4.64, 34.45], [0.69, 3.9, 34.25], [-1.35, 1.02, 34.32], [-1.75, 6.98, 33.7], [-1.86, 2.55, 33.77], [1.33, 2.4, 33.8], [0.27, 1.05, 33.78], [-0.94, 4.0, 33.8], [-3.33, 2.49, 32.87], [-3.29, 6.76, 32.95], [-5.45, 3.99, 32.88], [-1.44, 5.45, 32.95], [-0.22, 2.61, 32.91], [1.27, 4.71, 31.88], [-3.89, 3.95, 31.93], [-2.89, 5.37, 31.92], [-0.26, 2.56, 31.16], [-3.39, 6.89, 31.11], [-3.31, 2.49, 31.09], [-1.28, 5.4, 31.12], [-5.46, 4.01, 31.09], [1.28, 2.52, 30.26], [-1.82, 2.53, 30.25], [-0.8, 4.0, 30.26], [0.23, 1.08, 30.25], [-1.81, 6.89, 30.24], [-3.37, 4.68, 29.39], [0.76, 4.0, 29.33], [-1.31, 1.08, 29.31], [-1.81, 6.87, 28.51], [-1.83, 2.55, 28.47], [1.3, 2.56, 28.45], [0.27, 1.09, 28.49], [-0.79, 4.01, 28.44], [-3.33, 2.5, 27.64], [-3.37, 6.91, 27.54], [-5.42, 3.99, 27.7], [-1.3, 5.41, 27.54], [-0.25, 2.55, 27.58], [1.26, 4.73, 26.72], [-3.93, 3.92, 26.63], [-2.93, 5.34, 26.81], [-0.18, 2.63, 25.87], [-3.23, 6.6, 25.69], [-3.27, 2.39, 25.91], [-1.67, 5.51, 25.67], [-5.62, 3.99, 26.01], [1.42, 2.31, 24.82], [-1.68, 2.36, 24.97], [-1.03, 4.04, 24.99], [0.03, 1.14, 25.06], [-1.62, 7.19, 25.04]], "largest_force_eV_per_A": 0.045}, "notes_on_the_results": {"warnings": ["Alone, the slab of SiC has states deep in its gap, as a face that isn't fully reconstructed does. Its bare levels, the dipole and the work may therefore be far from a real surface's, and so may the line-up where the crystals hardly bond."]}, "run_times": ["structure search with the learned potential PET-MAD and D3 (124 atoms): 552 s on 16 vCPUs (AMD EPYC).", "r²SCAN+rVV10 potentials and edges of a bulk crystal in our DFT code (2 atoms): 6 s on 16 vCPUs (Intel Xeon).", "HSE06 band edges of a bulk crystal in our DFT code (2 atoms): 8 s on 16 vCPUs (Intel Xeon).", "r²SCAN+rVV10 relaxation of a slab in our DFT code, 7 runs (52 to 124 atoms): 46 to 293 s each on 16 vCPUs (Intel Xeon).", "r²SCAN+rVV10 single point of a slab in our DFT code, 7 runs (52 to 124 atoms): 30 to 144 s each on 16 vCPUs (AMD EPYC, Intel Xeon)."]}